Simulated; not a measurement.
{"material": "Im-3m Ta(110) on Pm-3m KMgF₃(100)", "family": "metals on semiconductors and insulators", "design": {"substrate": "KMgF3", "film": "Ta", "fit": 1}, "method": "One abrupt interface between two stoichiometric slabs in vacuum, at 0 K, with the film strained to the substrate. Indices are on the axes of each space group's standard setting. Each crystal was relaxed beforehand in r²SCAN+rVV10 in VASP. The learned potential PET-MAD ranked its faces and endings, and with D3 chose the arrangement, and but for magnetic metals and some other magnets set the film's thinning and inner displacements and each slab's far face, which DFT holds as they are. r²SCAN+rVV10 in our DFT code (PAW, 480 eV, dipole correction) relaxed up to 6 Å on each side of the interface, and the same atoms of each slab alone, for up to three pairs of endings. The values are those of the pair with the highest work of separation less the cost of its two cuts, which is the potential's less what the bare slabs gain in DFT. Band edges are those of the unstrained bulk crystals in HSE06, plus any spin–orbit shift from r²SCAN in VASP, lined up by the atoms' potentials in each slab's middle, and followed to the interface along any field there.", "check_against_measurements": {"summary": "The barriers were compared with published measurements on 249 pairs, whatever face was measured and with a pair's two barriers related by its measured gap, and were 0.45 eV off for electrons and 0.53 for holes (root mean square), with the largest misses on wide gaps. Their differences between two substrates under one metal beat predicting none, though for electrons only narrowly without the gaps of over 5 eV, but those between two metals on one substrate didn't: they were 0.44 eV off against 0.38, though 70% of those measured at 0.2 eV or more had the right sign. The works were compared with those of 62 pairs, mostly from liquid drops on ceramics or glass and then raised by 28% (the median by which the solid metals' calculated surface energies exceed their liquids' measured surface tensions), and were 0.76 J/m² too high on average, most of all on nitrides, SiC and diamond, and their differences were worse than predicting none (1.04 against 0.54 J/m²). The dipole is unchecked. Where two metals' barriers were calculated to differ by 0.65 eV or more, the measured difference was typically a third of that, so a ranking of metals is the calculation's, and may not hold in real contacts. The 25 electron barriers that were calculated at 0.6 eV or less, with 1.5 eV or more for holes, were 0.5 eV too low on average. About a fifth of the library was added after this comparison: most of its magnets, ordered alloys and semimetals, every crystal of over 24 atoms, and those with Pr, Nd or a noble gas. Eleven electron barriers with those metals, seven of them Cr's, were then 0.77 eV off, or 0.43 without Cr on BN, which was 2.2 eV too low. Three more were stopped unfinished.", "properties": {"electron barrier": {"bar": "missed, with an error in a change of substrate of 0.63 eV, against a bar of 0.40 and 1.31 for predicting no change", "least_change_taken_as_resolved": "0.65 eV"}, "hole barrier": {"bar": "missed, with an error in a change of substrate of 0.80 eV, against a bar of 0.40 and 1.71 for predicting no change", "least_change_taken_as_resolved": "0.8 eV"}}, "failed": {"a barrier's change between two metals on one substrate": "an error of 0.44 eV, against a bar of 0.40 and 0.38 for predicting no change", "work of separation": "an error in a change of 1.04 J/m², against a bar of 0.45 and 0.54 for predicting no change"}}, "known_limit": "Against measurements of liquid metals on crystals with a gap, this method's works of separation did worse than predicting no change. They are those of ideal, clean faces, and can be many times the measured ones, above all on diamond, SiC and nitrides.", "warnings": ["Nothing tests how far the two crystals would react in time, or whether this interface could be grown. Other faces, endings or oxygen contents can give very different values."], "substrate": {"formula": "KMgF3", "space_group": "Pm-3m", "lattice_lengths_A": [3.95, 3.95, 3.95], "face": "(100)", "cells_in_the_ending": 1, "outer_planes_before_relaxing": "MgF₂, KF at 2.0 Å", "on_the_relaxed_bare_face": "each element's outermost atom lies at a depth of 0.0 Å for F, 0.1 Å for Mg and 2.0 Å for K", "hse06_gap_eV": 9.8, "r2scan_rvv10_gap_without_spin_orbit_coupling_eV": 8.41, "spin_orbit_coupling_included": false, "bare_ionisation_energy_eV": 9.41, "bare_electron_affinity_eV": -0.39}, "film": {"formula": "Ta", "space_group": "Im-3m", "lattice_lengths_A": [3.294, 3.294, 3.294], "face": "(110)", "cells_in_the_ending": 1, "outer_planes_before_relaxing": "Ta, Ta at 2.3 Å", "note": "The lattice lengths are the unstrained crystal's, and the bare levels the strained film's.", "bare_work_function_eV": 4.91}, "fit": "6 cells of Ta(110) on 3 of KMgF₃(100), with [1-1-1] along [011], in 46.8 Å² and 105 atoms; the film is strained by +3.9% and −2.1% in the plane and −1.0% along its normal", "values": {"electron_barrier_eV": 3.02, "hole_barrier_eV": 6.78, "work_of_separation_J_per_m2": 0.77, "shortest_distance_across_A": 2.34, "interface_dipole_eV": 2.28}, "standard_errors": {}, "definitions": {"electron_barrier_eV": "The substrate's conduction edge less the Fermi level.", "hole_barrier_eV": "The Fermi level less the substrate's valence edge.", "work_of_separation_J_per_m2": "The energy to part the interface into two relaxed slabs, with the film still strained.", "shortest_distance_across_A": "The shortest distance between an atom of the substrate and one of the film.", "interface_dipole_eV": "How far joining raises the film's levels against the substrate's, from where a common vacuum level puts them."}, "search": ["the learned potential PET-MAD, with D3's dispersion, relaxed 32 placings of 2 pairs of endings, and has a work of separation of 1.03 J/m² for this one", "KMgF₃ ends, before relaxing and in one cell of its face, in MgF₂, KF at 2.0 Å"], "other_endings": ["in the same DFT with KMgF₃ ending in KF, MgF₂ at 2.0 Å, which ranks 0.43 J/m² behind: electron barrier 2.89 eV, hole barrier 6.90 eV, dipole +3.73 eV and work of separation 0.35 J/m², with a bare ionisation energy of 8.09 eV for KMgF₃ and Ta–F nearest across (its joined cell's furthest atom, of Ta, moved 0.32 Å)"], "bonding": "shortest distance across 2.34 Å (Ta–F, the film's atom first); contacts within 1.17 times their covalent radii and 0.7 Å of both atoms' shortest: Ta–F 8.5 per nm² at 2.34–2.55 Å, Ta–Mg 8.5 per nm² at 3.14–3.22 Å", "structure": {"cell_A": [[3.95, 3.95, 0.0], [-7.9, 3.95, 0.0], [0.0, 0.0, 43.2]], "symbols": "K F Mg F F K F Mg F F K F Mg F F K F Mg F F K F Mg F F K F Mg F F K F Mg F F K F Mg F F K F Mg F F K F Mg F F K F Mg F F K F Mg F F K F Mg F F K F Mg F F K F Mg F F Ta Ta Ta Ta Ta Ta Ta Ta Ta Ta Ta Ta Ta Ta Ta Ta Ta Ta Ta Ta Ta Ta Ta Ta Ta Ta Ta Ta Ta Ta", "substrate_atoms": 75, "positions_from_the_learned_potential_A": [[-3.95, 3.95, 6.93], [-1.98, 5.93, 6.85], [-1.98, 5.92, 8.83], [-3.95, 5.92, 8.84], [-1.98, 3.95, 8.85], [-3.95, 3.95, 10.83], [-1.98, 5.92, 10.82], [-1.98, 5.92, 12.81], [-3.95, 5.92, 12.81], [-1.98, 3.95, 12.81], [-3.95, 3.95, 14.78], [-1.98, 5.92, 14.78], [-1.98, 5.92, 16.76], [-3.95, 5.92, 16.76], [-1.98, 3.95, 16.76], [-3.95, 3.95, 18.73], [-1.98, 5.92, 18.73], [-1.97, 5.93, 20.69], [-3.94, 5.93, 20.74], [-1.98, 3.96, 20.74], [-3.95, 3.95, 22.66], [-1.97, 5.92, 22.79], [-1.97, 5.93, 24.73], [-3.92, 6.08, 24.87], [-2.14, 3.9, 24.89], [-3.95, 7.9, 6.93], [1.97, 1.98, 6.85], [1.97, 1.97, 8.83], [-0.0, 1.97, 8.84], [-5.93, 3.95, 8.85], [-3.95, 7.9, 10.83], [1.97, 1.97, 10.82], [1.98, 1.98, 12.81], [0.0, 1.98, 12.81], [-5.92, 3.95, 12.81], [0.0, 0.0, 14.78], [1.98, 1.98, 14.78], [1.98, 1.98, 16.76], [0.0, 1.98, 16.76], [-5.92, 3.95, 16.76], [0.0, 0.0, 18.73], [1.98, 1.98, 18.73], [-5.92, 5.92, 20.7], [0.0, 1.98, 20.77], [-5.92, 3.94, 20.74], [-7.88, 3.96, 22.64], [-5.82, 5.82, 22.7], [1.96, 2.05, 24.64], [0.0, 1.98, 24.47], [-5.76, 4.01, 24.88], [-0.0, 3.95, 6.93], [-1.98, 1.98, 6.85], [-1.98, 1.97, 8.83], [-0.0, 5.92, 8.84], [1.97, 3.95, 8.85], [-0.0, 3.95, 10.83], [-1.98, 1.97, 10.82], [-1.98, 1.98, 12.81], [-0.0, 5.92, 12.81], [1.98, 3.95, 12.81], [0.0, 3.95, 14.78], [-1.98, 1.98, 14.78], [-1.98, 1.98, 16.76], [-0.0, 5.92, 16.76], [1.98, 3.95, 16.76], [0.0, 3.95, 18.73], [-1.98, 1.98, 18.73], [-1.98, 1.99, 20.69], [-0.01, 5.93, 20.74], [1.98, 3.95, 20.77], [-0.01, 3.95, 22.64], [-2.07, 2.09, 22.7], [-1.95, 1.9, 24.64], [-0.03, 5.77, 24.86], [1.98, 3.95, 24.39], [-0.98, 0.99, 36.35], [-7.23, 4.61, 34.17], [-0.98, 0.99, 31.83], [-7.24, 4.59, 29.52], [-0.96, 0.98, 27.41], [1.0, 2.97, 36.35], [-5.26, 6.59, 34.17], [1.0, 2.96, 31.83], [-5.27, 6.57, 29.52], [0.97, 2.99, 27.42], [-5.59, 4.28, 36.35], [-3.94, 3.95, 34.17], [-5.59, 4.28, 31.83], [-3.94, 3.96, 29.44], [-5.72, 4.18, 27.19], [-0.32, 5.6, 36.35], [-2.62, 1.32, 34.17], [-0.32, 5.6, 31.83], [-2.61, 1.34, 29.52], [-0.17, 5.67, 27.2], [-3.61, 6.26, 36.35], [-1.96, 5.93, 34.17], [-3.61, 6.26, 31.83], [-1.96, 5.93, 29.46], [-3.77, 6.19, 27.2], [-2.29, 3.63, 36.35], [-0.65, 3.3, 34.17], [-2.29, 3.62, 31.83], [-0.64, 3.31, 29.52], [-2.16, 3.74, 27.18]], "relaxed_positions_A": [[-3.95, 3.95, 6.93], [-1.98, 5.93, 6.85], [-1.98, 5.92, 8.83], [-3.95, 5.92, 8.84], [-1.98, 3.95, 8.85], [-3.95, 3.95, 10.83], [-1.98, 5.92, 10.82], [-1.98, 5.92, 12.81], [-3.95, 5.92, 12.81], [-1.98, 3.95, 12.81], [-3.95, 3.95, 14.78], [-1.98, 5.92, 14.78], [-1.98, 5.92, 16.76], [-3.95, 5.92, 16.76], [-1.98, 3.95, 16.76], [-3.95, 3.95, 18.73], [-1.98, 5.92, 18.73], [-1.97, 5.93, 20.71], [-3.94, 5.92, 20.7], [-1.98, 3.96, 20.71], [-3.95, 3.95, 22.7], [-1.98, 5.92, 22.75], [-1.97, 5.93, 24.72], [-3.92, 6.08, 24.91], [-2.16, 3.92, 24.78], [-3.95, 7.9, 6.93], [1.97, 1.98, 6.85], [1.97, 1.97, 8.83], [-0.0, 1.97, 8.84], [-5.93, 3.95, 8.85], [-3.95, 7.9, 10.83], [1.97, 1.97, 10.82], [1.98, 1.98, 12.81], [0.0, 1.98, 12.81], [-5.92, 3.95, 12.81], [0.0, 0.0, 14.78], [1.98, 1.98, 14.78], [1.98, 1.98, 16.76], [0.0, 1.98, 16.76], [-5.92, 3.95, 16.76], [0.0, 0.0, 18.73], [1.98, 1.98, 18.73], [-5.91, 5.92, 20.72], [0.0, 1.98, 20.75], [-5.92, 3.94, 20.71], [-7.88, 3.95, 22.68], [-5.8, 5.85, 22.69], [1.94, 2.02, 24.66], [-0.0, 1.98, 24.38], [-5.74, 3.98, 24.78], [-0.0, 3.95, 6.93], [-1.98, 1.98, 6.85], [-1.98, 1.97, 8.83], [-0.0, 5.92, 8.84], [1.97, 3.95, 8.85], [-0.0, 3.95, 10.83], [-1.98, 1.97, 10.82], [-1.98, 1.98, 12.81], [0.0, 5.92, 12.81], [1.98, 3.95, 12.81], [0.0, 3.95, 14.78], [-1.98, 1.98, 14.78], [-1.98, 1.98, 16.76], [0.0, 5.92, 16.76], [1.98, 3.95, 16.76], [0.0, 3.95, 18.73], [-1.98, 1.98, 18.73], [-1.99, 1.98, 20.72], [-0.01, 5.93, 20.7], [1.98, 3.95, 20.73], [-0.02, 3.95, 22.68], [-2.1, 2.06, 22.69], [-1.94, 1.93, 24.66], [-0.03, 5.78, 24.91], [1.97, 3.95, 24.41], [-0.99, 0.99, 36.44], [-7.24, 4.61, 34.26], [-0.98, 0.99, 31.92], [-7.23, 4.59, 29.62], [-0.98, 0.98, 27.49], [0.99, 2.97, 36.44], [-5.26, 6.59, 34.26], [0.99, 2.96, 31.92], [-5.26, 6.56, 29.61], [0.98, 2.97, 27.49], [-5.59, 4.28, 36.44], [-3.95, 3.95, 34.26], [-5.59, 4.28, 31.92], [-3.95, 3.95, 29.55], [-5.67, 4.18, 27.32], [-0.33, 5.6, 36.44], [-2.63, 1.32, 34.26], [-0.33, 5.6, 31.92], [-2.63, 1.34, 29.61], [-0.21, 5.64, 27.24], [-3.62, 6.26, 36.44], [-1.97, 5.93, 34.26], [-3.62, 6.25, 31.92], [-1.97, 5.93, 29.54], [-3.74, 6.21, 27.24], [-2.3, 3.62, 36.44], [-0.66, 3.29, 34.26], [-2.3, 3.62, 31.92], [-0.66, 3.31, 29.62], [-2.22, 3.72, 27.32]], "largest_force_eV_per_A": 0.071}, "run_times": ["structure search with the learned potential PET-MAD and D3 (105 atoms): 210 s on 16 vCPUs (AMD EPYC).", "r²SCAN+rVV10 potentials and edges of a bulk crystal in our DFT code (5 atoms): 4 s on 16 vCPUs (AMD EPYC).", "HSE06 band edges of a bulk crystal in our DFT code (5 atoms): 8 s on 16 vCPUs (Intel Xeon).", "r²SCAN+rVV10 relaxation of a slab in our DFT code, 2 runs (105 atoms): 610 to 978 s each on 16 vCPUs (Intel Xeon).", "r²SCAN+rVV10 single point of a slab in our DFT code, 5 runs (30 to 105 atoms): 40 to 173 s each on 16 vCPUs (AMD EPYC, Intel Xeon).", "r²SCAN+rVV10 relaxation of a slab in our DFT code, 3 runs (30 to 75 atoms): 48 to 54 s each on 16 vCPUs (Intel Xeon)."]}